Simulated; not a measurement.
{"material": "F-43m GaP(110) on Pnma CaSnO₃(100)", "family": "junctions of semiconductors and insulators", "design": {"substrate": "CaSnO3", "film": "GaP", "fit": 1}, "method": "One abrupt interface between two stoichiometric slabs in vacuum, at 0 K, with the film strained to the substrate. Indices are on the axes of each space group's standard setting. Each crystal was relaxed beforehand in r²SCAN+rVV10 in VASP. The learned potential PET-MAD ranked its faces and endings, and with D3 chose the arrangement, and but for magnetic metals and some other magnets set the film's thinning and inner displacements and each slab's far face, which DFT holds as they are. r²SCAN+rVV10 in our DFT code (PAW, 480 eV, dipole correction) relaxed up to 6 Å on each side of the interface, and the same atoms of each slab alone, for up to three pairs of endings. The values are those of the pair with the highest work of separation less the cost of its two cuts, which is the potential's less what the bare slabs gain in DFT. Band edges are those of the unstrained bulk crystals in HSE06, plus any spin–orbit shift from r²SCAN in VASP, lined up by the atoms' potentials in each slab's middle, and followed to the interface along any field there.", "check_against_measurements": {"summary": "The valence offsets were compared with published measurements on 103 pairs, whatever face was measured, and the conduction offsets on 40, many of them derived from measured gaps. They were 0.91 and 0.93 eV off (root mean square). Half of the valence offsets were within 0.38 eV, but 19 missed by over 1 eV, and the worst by 3.9 eV. Sorted afterwards, those with a face that is said to be made neutral by a partly filled plane, or with a warning of a field, did no better than predicting no change, and those with a gap of over 6 eV were about 1.2 eV off. The work and the dipole are unchecked. About a fifth of the library was added after this comparison: most of its magnets, ordered alloys and semimetals, every crystal of over 24 atoms, and those with Pr, Nd or a noble gas.", "properties": {"valence offset": {"bar": "missed, with a mean error in a change of 0.92 eV, against a bar of 0.35 and 1.76 for predicting no change", "least_change_taken_as_resolved": "0.95 eV"}, "conduction offset": {"bar": "missed, with a mean error in a change of 0.70 eV, against a bar of 0.35 and 1.42 for predicting no change", "least_change_taken_as_resolved": "0.95 eV"}}}, "known_limit": "Our DFT code often warns that a k-mesh, which is shifted off Γ, lacks the crystal's symmetry. For 107 bulk crystals with that warning, the HSE06 gaps were within 0.1 eV of VASP's. Its effect on the slabs is untested.", "warnings": ["Nothing tests how far the two crystals would react in time, or whether this interface could be grown. Other faces, endings or oxygen contents can give very different values."], "substrate": {"formula": "CaSnO3", "space_group": "Pnma", "lattice_lengths_A": [5.683, 7.885, 5.51], "face": "(100)", "cells_in_the_ending": 1, "outer_planes_before_relaxing": "O₂, CaO at 0.9 Å, Sn₂O at 1.2 Å, Ca at 1.4 Å", "on_the_relaxed_bare_face": "each element's outermost atom lies at a depth of 0.0 Å for O, 0.6 Å for Ca and 1.0 Å for Sn", "hse06_gap_eV": 4.21, "r2scan_rvv10_gap_without_spin_orbit_coupling_eV": 3.25, "spin_orbit_coupling_included": true, "bare_ionisation_energy_eV": 8.12, "bare_electron_affinity_eV": 3.91}, "film": {"formula": "GaP", "space_group": "F-43m", "lattice_lengths_A": [5.434, 5.434, 5.434], "face": "(110)", "cells_in_the_ending": 1, "outer_planes_before_relaxing": "GaP, GaP at 1.9 Å", "on_the_relaxed_bare_face": "each element's outermost atom lies at a depth of 0.0 Å for P and 0.6 Å for Ga", "note": "The lattice lengths are the unstrained crystal's, and the bare levels the strained film's.", "hse06_gap_eV": 2.21, "r2scan_rvv10_gap_without_spin_orbit_coupling_eV": 1.79, "spin_orbit_coupling_included": true, "bare_ionisation_energy_eV": 5.79, "bare_electron_affinity_eV": 3.58}, "fit": "2 cells of GaP(110) on 1 of CaSnO₃(100), with [001] along [001], in 43.4 Å² and 110 atoms; the film is strained by +2.6% and +1.4% in the plane and −0.8% along its normal", "values": {"valence_offset_eV": 3.47, "conduction_offset_eV": 1.48, "work_of_separation_J_per_m2": 1.48, "shortest_distance_across_A": 1.96, "interface_dipole_eV": 1.15, "alignment": "staggered (type II), with the lower conduction edge in CaSnO₃ and the higher valence edge in GaP"}, "standard_errors": {}, "definitions": {"valence_offset_eV": "The film's valence edge less the substrate's.", "conduction_offset_eV": "The film's conduction edge less the substrate's.", "work_of_separation_J_per_m2": "The energy to part the interface into two relaxed slabs, with the film still strained.", "shortest_distance_across_A": "The shortest distance between an atom of the substrate and one of the film.", "interface_dipole_eV": "How far joining raises the film's levels against the substrate's, from where a common vacuum level puts them."}, "search": ["the learned potential PET-MAD, with D3's dispersion, relaxed 32 placings, and has a work of separation of 1.53 J/m² for this one", "CaSnO₃ ends, before relaxing and in one cell of its face, in O₂, CaO at 0.9 Å, Sn₂O at 1.2 Å, Ca at 1.4 Å", "GaP ends, before relaxing and in one cell of its face, in GaP, GaP at 1.9 Å"], "other_endings": [], "bonding": "shortest distance across 1.96 Å (Ga–O, the film's atom first); contacts within 1.17 times their covalent radii and 0.7 Å of both atoms' shortest: Ga–O 4.6 per nm² at 1.96 Å, P–Ca 4.6 per nm² at 2.98–3.09 Å", "structure": {"cell_A": [[5.51, 0.0, 0.0], [0.0, 7.885, 0.0], [0.0, 0.0, 51.2]], "symbols": "O O Ca O Sn Sn O Ca O O O O Ca O Sn Sn O Ca O O O O Ca O Sn Sn O Ca O O O O Ca O Sn Sn O Ca O O O O Ca O Sn Sn O Ca O O O O Ca O Sn Sn O Ca O O O O Ca O Sn Sn O Ca O O Ga P Ga P Ga P Ga P Ga P Ga P Ga P Ga P Ga P Ga P Ga P Ga P Ga P Ga P Ga P Ga P Ga P Ga P Ga P Ga P", "substrate_atoms": 70, "positions_from_the_learned_potential_A": [[3.82, 3.8, 6.58], [3.82, 0.14, 6.58], [2.99, 5.92, 7.22], [0.67, 1.97, 7.24], [5.47, 0.09, 7.63], [5.47, 3.85, 7.63], [5.25, 5.91, 7.67], [2.87, 1.97, 7.6], [1.73, 4.33, 8.57], [1.73, 7.5, 8.57], [4.53, 3.56, 9.38], [4.53, 0.38, 9.39], [0.1, 5.91, 10.07], [2.2, 1.97, 10.1], [2.76, 0.02, 10.34], [2.76, 3.92, 10.34], [3.31, 5.91, 10.51], [5.47, 1.97, 10.74], [1.11, 4.37, 11.51], [1.12, 7.46, 11.52], [3.84, 3.52, 12.07], [3.84, 0.43, 12.07], [2.68, 5.91, 12.9], [0.57, 1.97, 12.99], [0.0, 0.0, 13.21], [0.0, 3.94, 13.21], [4.94, 5.91, 13.43], [2.83, 1.97, 13.52], [1.67, 4.37, 14.35], [1.67, 7.46, 14.35], [4.42, 3.52, 14.91], [4.42, 0.43, 14.91], [0.08, 5.91, 15.74], [2.19, 1.97, 15.83], [2.76, 0.0, 16.05], [2.76, 3.94, 16.05], [3.32, 5.91, 16.27], [5.43, 1.97, 16.36], [1.09, 4.37, 17.19], [1.09, 7.46, 17.19], [3.84, 3.52, 17.75], [3.84, 0.43, 17.75], [2.68, 5.91, 18.59], [0.57, 1.97, 18.67], [0.0, 0.0, 18.89], [0.0, 3.94, 18.89], [4.94, 5.91, 19.11], [2.83, 1.97, 19.2], [1.67, 4.37, 20.03], [1.67, 7.46, 20.03], [4.41, 3.57, 20.63], [4.41, 0.38, 20.63], [0.02, 5.91, 21.39], [2.31, 1.97, 21.52], [2.74, 7.86, 21.76], [2.74, 3.97, 21.76], [3.25, 5.91, 22.03], [0.08, 1.97, 21.77], [0.94, 4.25, 22.69], [0.94, 7.58, 22.69], [3.52, 3.62, 23.71], [3.52, 0.32, 23.71], [2.66, 5.91, 24.66], [0.35, 1.97, 24.1], [5.4, 7.88, 24.35], [5.4, 3.95, 24.35], [4.95, 5.91, 24.36], [2.47, 1.97, 25.05], [1.32, 4.08, 25.75], [1.32, 7.76, 25.75], [2.82, 5.92, 44.03], [1.7, 3.95, 44.62], [0.44, 3.95, 42.6], [4.6, 5.92, 42.53], [3.19, 5.93, 40.61], [1.82, 3.96, 40.64], [0.44, 3.95, 38.73], [4.6, 5.93, 38.73], [3.2, 5.93, 36.82], [1.84, 3.95, 36.82], [0.44, 3.95, 34.91], [4.6, 5.93, 34.91], [3.2, 5.93, 33.0], [1.84, 3.95, 33.01], [0.44, 3.94, 31.09], [4.6, 5.93, 31.13], [3.2, 5.92, 29.22], [1.85, 3.95, 29.22], [0.33, 4.03, 27.43], [4.41, 5.92, 27.27], [2.82, 1.98, 44.03], [1.7, 0.01, 44.62], [0.44, 0.01, 42.6], [4.6, 1.98, 42.53], [3.19, 1.98, 40.61], [1.82, 0.01, 40.64], [0.44, 0.01, 38.73], [4.6, 1.98, 38.73], [3.2, 1.98, 36.82], [1.84, 0.01, 36.82], [0.44, 0.01, 34.91], [4.6, 1.98, 34.91], [3.2, 1.98, 33.0], [1.84, 0.01, 33.01], [0.44, 0.02, 31.09], [4.57, 1.98, 31.09], [3.21, 1.98, 29.11], [1.85, 0.01, 29.22], [0.33, 7.82, 27.43], [4.56, 1.98, 27.19]], "relaxed_positions_A": [[3.82, 3.8, 6.58], [3.82, 0.14, 6.58], [2.99, 5.92, 7.22], [0.67, 1.97, 7.24], [5.47, 0.09, 7.63], [5.47, 3.85, 7.63], [5.25, 5.91, 7.67], [2.87, 1.97, 7.6], [1.73, 4.33, 8.57], [1.73, 7.5, 8.57], [4.53, 3.56, 9.38], [4.53, 0.38, 9.39], [0.1, 5.91, 10.07], [2.2, 1.97, 10.1], [2.76, 0.02, 10.34], [2.76, 3.92, 10.34], [3.31, 5.91, 10.51], [5.47, 1.97, 10.74], [1.11, 4.37, 11.51], [1.12, 7.46, 11.52], [3.84, 3.52, 12.07], [3.84, 0.43, 12.07], [2.68, 5.91, 12.9], [0.57, 1.97, 12.99], [0.0, 0.0, 13.21], [0.0, 3.94, 13.21], [4.94, 5.91, 13.43], [2.83, 1.97, 13.52], [1.67, 4.37, 14.35], [1.67, 7.46, 14.35], [4.42, 3.52, 14.91], [4.42, 0.43, 14.91], [0.08, 5.91, 15.74], [2.19, 1.97, 15.83], [2.76, 0.0, 16.05], [2.76, 3.94, 16.05], [3.32, 5.91, 16.27], [5.43, 1.97, 16.36], [1.09, 4.37, 17.19], [1.09, 7.46, 17.19], [3.84, 3.52, 17.75], [3.84, 0.43, 17.75], [2.68, 5.91, 18.59], [0.57, 1.97, 18.67], [0.0, 0.0, 18.89], [0.0, 3.94, 18.89], [4.94, 5.91, 19.11], [2.83, 1.97, 19.2], [1.67, 4.37, 20.03], [1.67, 7.46, 20.03], [4.4, 3.55, 20.6], [4.4, 0.39, 20.6], [0.02, 5.91, 21.41], [2.3, 1.97, 21.5], [2.74, 7.86, 21.77], [2.74, 3.96, 21.77], [3.26, 5.91, 21.99], [0.07, 1.97, 21.81], [0.94, 4.23, 22.66], [0.94, 7.6, 22.66], [3.55, 3.61, 23.68], [3.55, 0.34, 23.68], [2.69, 5.92, 24.73], [0.38, 1.97, 24.12], [5.43, 7.87, 24.36], [5.43, 3.95, 24.36], [4.97, 5.91, 24.31], [2.5, 1.97, 25.07], [1.37, 4.09, 25.73], [1.37, 7.74, 25.73], [2.85, 5.92, 44.04], [1.73, 3.95, 44.62], [0.47, 3.95, 42.6], [4.63, 5.92, 42.54], [3.22, 5.92, 40.62], [1.85, 3.95, 40.65], [0.47, 3.95, 38.73], [4.63, 5.92, 38.73], [3.23, 5.92, 36.83], [1.87, 3.95, 36.83], [0.47, 3.95, 34.92], [4.63, 5.92, 34.92], [3.23, 5.92, 33.01], [1.87, 3.95, 33.01], [0.47, 3.94, 31.11], [4.64, 5.92, 31.12], [3.23, 5.92, 29.23], [1.89, 3.95, 29.21], [0.38, 4.03, 27.43], [4.46, 5.92, 27.26], [2.85, 1.98, 44.04], [1.73, 0.0, 44.62], [0.47, 0.01, 42.6], [4.63, 1.98, 42.54], [3.22, 1.98, 40.62], [1.85, 0.01, 40.65], [0.47, 0.01, 38.73], [4.63, 1.98, 38.73], [3.23, 1.98, 36.83], [1.87, 0.01, 36.83], [0.47, 0.01, 34.92], [4.63, 1.98, 34.92], [3.23, 1.98, 33.01], [1.87, 0.01, 33.01], [0.47, 0.02, 31.11], [4.61, 1.98, 31.09], [3.26, 1.98, 29.13], [1.89, 0.01, 29.21], [0.38, 7.81, 27.43], [4.62, 1.98, 27.17]], "largest_force_eV_per_A": 0.053}, "run_times": ["structure search with the learned potential PET-MAD and D3 (110 atoms): 178 s on 16 vCPUs (AMD EPYC).", "r²SCAN+rVV10 potentials and edges of a bulk crystal in our DFT code, 2 runs (2 to 20 atoms): 3 to 6 s each on 16 vCPUs (AMD EPYC).", "HSE06 band edges of a bulk crystal in our DFT code (20 atoms): 8 s on 60 vCPUs (AMD EPYC).", "HSE06 band edges of a bulk crystal in our DFT code (2 atoms): 8 s on 16 vCPUs (Intel Xeon).", "r²SCAN+rVV10 relaxation of a slab in our DFT code, 3 runs (40 to 110 atoms): 22 to 381 s each on 16 vCPUs (Intel Xeon).", "r²SCAN+rVV10 single point of a slab in our DFT code, 3 runs (40 to 110 atoms): 25 to 243 s each on 16 vCPUs (Intel Xeon)."]}